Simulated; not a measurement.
{"material": "Im-3m Mo(110) on Pbca ZnAs(010)", "family": "metals on semiconductors and insulators", "design": {"substrate": "ZnAs", "film": "Mo", "fit": 1}, "method": "One abrupt interface between two stoichiometric slabs in vacuum, at 0 K, with the film strained to the substrate. Indices are on the axes of each space group's standard setting. Each crystal was relaxed beforehand in r²SCAN+rVV10 in VASP. The learned potential PET-MAD ranked its faces and endings, and with D3 chose the arrangement, and but for magnetic metals and some other magnets set the film's thinning and inner displacements and each slab's far face, which DFT holds as they are. r²SCAN+rVV10 in our DFT code (PAW, 480 eV, dipole correction) relaxed up to 6 Å on each side of the interface, and the same atoms of each slab alone, for up to three pairs of endings. The values are those of the pair with the highest work of separation less the cost of its two cuts, which is the potential's less what the bare slabs gain in DFT. Band edges are those of the unstrained bulk crystals in HSE06, plus any spin–orbit shift, lined up by the atoms' potentials in each slab's middle, and followed to the interface along any field there. The spin–orbit shifts of ZnAs are from r²SCAN in VASP.", "check_against_measurements": {"summary": "The barriers were compared with published measurements on 249 pairs, whatever face was measured and with a pair's two barriers related by its measured gap, and were 0.45 eV off for electrons and 0.53 for holes (root mean square), with the largest misses on wide gaps. Their differences between two substrates under one metal beat predicting none, though for electrons only narrowly without the gaps of over 5 eV, but those between two metals on one substrate didn't: they were 0.44 eV off against 0.38, though 70% of those measured at 0.2 eV or more had the right sign. The works were compared with those of 62 pairs, mostly from liquid drops on ceramics or glass and then raised by 28% (the median by which the solid metals' calculated surface energies exceed their liquids' measured surface tensions), and were 0.76 J/m² too high on average, most of all on nitrides, SiC and diamond, and their differences were worse than predicting none (1.04 against 0.54 J/m²). The dipole is unchecked. Where two metals' barriers were calculated to differ by 0.65 eV or more, the measured difference was typically a third of that, so a ranking of metals is the calculation's, and may not hold in real contacts. The 25 electron barriers that were calculated at 0.6 eV or less, with 1.5 eV or more for holes, were 0.5 eV too low on average. About a fifth of the library was added after this comparison: most of its magnets, ordered alloys and semimetals, every crystal of over 24 atoms, and those with Pr, Nd or a noble gas. Eleven electron barriers with those metals, seven of them Cr's, were then 0.77 eV off, or 0.43 without Cr on BN, which was 2.2 eV too low. Three more were stopped unfinished.", "properties": {"electron barrier": {"bar": "missed, with an error in a change of substrate of 0.63 eV, against a bar of 0.40 and 1.31 for predicting no change", "least_change_taken_as_resolved": "0.65 eV"}, "hole barrier": {"bar": "missed, with an error in a change of substrate of 0.80 eV, against a bar of 0.40 and 1.71 for predicting no change", "least_change_taken_as_resolved": "0.8 eV"}}, "failed": {"a barrier's change between two metals on one substrate": "an error of 0.44 eV, against a bar of 0.40 and 0.38 for predicting no change", "work of separation": "an error in a change of 1.04 J/m², against a bar of 0.45 and 0.54 for predicting no change"}}, "known_limit": "Against measurements of liquid metals on crystals with a gap, this method's works of separation did worse than predicting no change. They are those of ideal, clean faces, and can be many times the measured ones, above all on diamond, SiC and nitrides.", "warnings": ["Nothing tests how far the two crystals would react in time, or whether this interface could be grown. Other faces, endings or oxygen contents can give very different values."], "caution": "Some of these results are doubtful; see the notes after them.", "substrate": {"formula": "ZnAs", "space_group": "Pbca", "lattice_lengths_A": [5.661, 7.215, 7.531], "face": "(010)", "cells_in_the_ending": 1, "outer_planes_before_relaxing": "Zn₂, As₂ at 0.3 Å, As₂ at 1.4 Å, Zn₂ at 1.7 Å", "on_the_relaxed_bare_face": "each element's outermost atom lies at a depth of 0.0 Å for As and 0.7 Å for Zn", "hse06_gap_eV": 0.91, "r2scan_rvv10_gap_without_spin_orbit_coupling_eV": 0.78, "spin_orbit_coupling_included": true, "bare_ionisation_energy_eV": 4.87, "bare_electron_affinity_eV": 3.96}, "film": {"formula": "Mo", "space_group": "Im-3m", "lattice_lengths_A": [3.149, 3.149, 3.149], "face": "(110)", "cells_in_the_ending": 1, "outer_planes_before_relaxing": "Mo, Mo at 2.2 Å", "note": "The lattice lengths are the unstrained crystal's, and the bare levels the strained film's.", "bare_work_function_eV": 4.65}, "fit": "6 cells of Mo(110) on 1 of ZnAs(010), with [1-1-1] along [100], in 42.6 Å² and 92 atoms; the film is strained by +3.8% and −2.4% in the plane and −0.7% along its normal", "values": {"electron_barrier_eV": 0.55, "hole_barrier_eV": 0.36, "work_of_separation_J_per_m2": 2.75, "shortest_distance_across_A": 2.57, "interface_dipole_eV": 0.14}, "standard_errors": {}, "definitions": {"electron_barrier_eV": "The substrate's conduction edge less the Fermi level.", "hole_barrier_eV": "The Fermi level less the substrate's valence edge.", "work_of_separation_J_per_m2": "The energy to part the interface into two relaxed slabs, with the film still strained.", "shortest_distance_across_A": "The shortest distance between an atom of the substrate and one of the film.", "interface_dipole_eV": "How far joining raises the film's levels against the substrate's, from where a common vacuum level puts them."}, "search": ["the learned potential PET-MAD, with D3's dispersion, relaxed 32 placings, and has a work of separation of 2.84 J/m² for this one", "ZnAs ends, before relaxing and in one cell of its face, in Zn₂, As₂ at 0.3 Å, As₂ at 1.4 Å, Zn₂ at 1.7 Å"], "other_endings": [], "bonding": "shortest distance across 2.57 Å (Mo–As, the film's atom first); contacts within 1.17 times their covalent radii and 0.7 Å of both atoms' shortest: Mo–As 11.7 per nm² at 2.57–2.87 Å, Mo–Zn 16.4 per nm² at 2.59–3.17 Å", "structure": {"cell_A": [[5.661, 0.0, 0.0], [0.0, 7.531, 0.0], [0.0, 0.0, 50.4]], "symbols": "Zn Zn As As As As Zn Zn Zn Zn As As As As Zn Zn Zn Zn As As As As Zn Zn Zn Zn As As As As Zn Zn Zn Zn As As As As Zn Zn Zn Zn As As As As Zn Zn Zn Zn As As As As Zn Zn Mo Mo Mo Mo Mo Mo Mo Mo Mo Mo Mo Mo Mo Mo Mo Mo Mo Mo Mo Mo Mo Mo Mo Mo Mo Mo Mo Mo Mo Mo Mo Mo Mo Mo Mo Mo", "substrate_atoms": 56, "positions_from_the_learned_potential_A": [[0.41, 6.59, 7.8], [3.24, 4.71, 7.8], [2.03, 0.74, 7.11], [4.86, 3.02, 7.11], [3.62, 6.97, 8.46], [0.79, 4.32, 8.46], [5.6, 1.32, 8.75], [2.77, 2.43, 8.75], [2.65, 6.54, 10.68], [5.48, 4.75, 10.68], [0.79, 0.77, 10.99], [3.62, 3.0, 10.99], [4.88, 6.77, 12.03], [2.05, 4.53, 12.03], [3.05, 1.0, 12.33], [0.22, 2.76, 12.33], [0.22, 6.53, 14.27], [3.05, 4.77, 14.27], [2.05, 0.76, 14.57], [4.88, 3.0, 14.57], [3.61, 6.77, 15.64], [0.78, 4.53, 15.64], [5.44, 1.0, 15.94], [2.61, 2.76, 15.94], [2.61, 6.53, 17.88], [5.44, 4.77, 17.88], [0.78, 0.76, 18.18], [3.61, 3.0, 18.18], [4.88, 6.77, 19.25], [2.05, 4.53, 19.25], [3.05, 1.0, 19.55], [0.22, 2.76, 19.55], [0.22, 6.53, 21.48], [3.05, 4.77, 21.48], [2.05, 0.76, 21.79], [4.88, 3.0, 21.79], [3.61, 6.77, 22.85], [0.78, 4.53, 22.85], [5.44, 1.0, 23.16], [2.61, 2.76, 23.16], [2.61, 6.53, 25.09], [5.44, 4.77, 25.09], [0.78, 0.76, 25.39], [3.61, 3.0, 25.39], [4.87, 6.76, 26.44], [2.05, 4.54, 26.46], [3.05, 0.99, 26.7], [0.25, 2.78, 26.67], [0.06, 6.53, 28.74], [2.9, 4.68, 28.78], [1.99, 0.57, 28.88], [4.92, 3.24, 28.86], [3.72, 6.82, 30.18], [0.94, 4.49, 30.34], [5.66, 1.36, 30.27], [3.11, 2.23, 30.3], [2.13, 7.04, 43.29], [3.08, 5.79, 41.2], [2.13, 7.04, 38.98], [3.07, 5.78, 36.79], [2.14, 7.03, 34.58], [3.07, 5.77, 32.41], [3.08, 2.02, 43.29], [4.02, 0.77, 41.2], [3.07, 2.02, 38.98], [4.03, 0.77, 36.78], [3.09, 2.04, 34.58], [4.06, 0.71, 32.41], [4.02, 4.53, 43.29], [4.96, 3.28, 41.2], [4.02, 4.53, 38.98], [4.97, 3.28, 36.79], [4.04, 4.51, 34.55], [4.95, 3.26, 32.33], [4.96, 7.04, 43.29], [0.25, 5.79, 41.2], [4.96, 7.04, 38.98], [0.24, 5.79, 36.79], [4.95, 7.04, 34.59], [0.25, 5.8, 32.41], [0.25, 2.02, 43.29], [1.19, 0.77, 41.2], [0.24, 2.02, 38.98], [1.19, 0.77, 36.79], [0.25, 2.01, 34.52], [1.27, 0.74, 32.48], [1.19, 4.53, 43.29], [2.13, 3.28, 41.2], [1.19, 4.53, 38.98], [2.13, 3.27, 36.78], [1.17, 4.55, 34.55], [2.11, 3.31, 32.42]], "relaxed_positions_A": [[0.41, 6.59, 7.8], [3.24, 4.71, 7.8], [2.03, 0.74, 7.11], [4.86, 3.02, 7.11], [3.62, 6.97, 8.46], [0.79, 4.32, 8.46], [5.6, 1.32, 8.75], [2.77, 2.43, 8.75], [2.65, 6.54, 10.68], [5.48, 4.75, 10.68], [0.79, 0.77, 10.99], [3.62, 3.0, 10.99], [4.88, 6.77, 12.03], [2.05, 4.53, 12.03], [3.05, 1.0, 12.33], [0.22, 2.76, 12.33], [0.22, 6.53, 14.27], [3.05, 4.77, 14.27], [2.05, 0.76, 14.57], [4.88, 3.0, 14.57], [3.61, 6.77, 15.64], [0.78, 4.53, 15.64], [5.44, 1.0, 15.94], [2.61, 2.76, 15.94], [2.61, 6.53, 17.88], [5.44, 4.77, 17.88], [0.78, 0.76, 18.18], [3.61, 3.0, 18.18], [4.88, 6.77, 19.25], [2.05, 4.53, 19.25], [3.05, 1.0, 19.55], [0.22, 2.76, 19.55], [0.22, 6.53, 21.48], [3.05, 4.77, 21.48], [2.05, 0.76, 21.79], [4.88, 3.0, 21.79], [3.61, 6.77, 22.85], [0.78, 4.53, 22.85], [5.44, 1.0, 23.16], [2.61, 2.76, 23.16], [2.61, 6.53, 25.09], [5.44, 4.77, 25.09], [0.78, 0.76, 25.39], [3.61, 3.0, 25.39], [4.87, 6.76, 26.44], [2.05, 4.54, 26.47], [3.05, 1.0, 26.73], [0.25, 2.77, 26.72], [0.07, 6.48, 28.74], [2.91, 4.68, 28.8], [1.97, 0.52, 28.88], [4.9, 3.24, 28.9], [3.76, 6.83, 30.2], [0.96, 4.52, 30.36], [5.65, 1.32, 30.27], [3.06, 2.22, 30.33], [2.16, 7.05, 43.33], [3.11, 5.79, 41.24], [2.16, 7.05, 39.02], [3.1, 5.79, 36.82], [2.16, 7.03, 34.62], [3.07, 5.77, 32.44], [3.11, 2.03, 43.33], [4.05, 0.77, 41.24], [3.1, 2.03, 39.02], [4.05, 0.77, 36.81], [3.12, 2.04, 34.62], [4.07, 0.73, 32.45], [4.05, 4.54, 43.33], [4.99, 3.28, 41.24], [4.05, 4.54, 39.02], [4.99, 3.29, 36.82], [4.05, 4.52, 34.58], [4.97, 3.27, 32.35], [4.99, 7.05, 43.33], [0.28, 5.79, 41.24], [4.99, 7.05, 39.02], [0.27, 5.79, 36.82], [4.98, 7.06, 34.63], [0.26, 5.81, 32.48], [0.28, 2.03, 43.33], [1.22, 0.77, 41.24], [0.27, 2.03, 39.02], [1.22, 0.78, 36.82], [0.27, 2.02, 34.57], [1.29, 0.75, 32.5], [1.22, 4.54, 43.33], [2.16, 3.28, 41.24], [1.22, 4.54, 39.02], [2.16, 3.27, 36.81], [1.2, 4.55, 34.61], [2.12, 3.33, 32.47]], "largest_force_eV_per_A": 0.046}, "notes_on_the_results": {"warnings": ["The comparison with measurements had no search of the whole zone, and took every spin–orbit shift from r²SCAN, so it doesn't test how the edges of ZnAs are found here."]}, "run_times": ["structure search with the learned potential PET-MAD and D3 (92 atoms): 142 s on 16 vCPUs (AMD EPYC).", "r²SCAN+rVV10 potentials and edges of a bulk crystal in our DFT code (16 atoms): 7 s on 16 vCPUs (AMD EPYC).", "HSE06 band edges of a bulk crystal in our DFT code (16 atoms): 13 s on 16 vCPUs (AMD EPYC).", "r²SCAN+rVV10 relaxation of a slab in our DFT code, 3 runs (36 to 92 atoms): 30 to 305 s each on 16 vCPUs (AMD EPYC, Intel Xeon).", "r²SCAN+rVV10 single point of a slab in our DFT code, 3 runs (36 to 92 atoms): 35 to 173 s each on 16 vCPUs (AMD EPYC).", "HSE06 band edges of ZnAs, at listed points and over the zone, in our DFT code (16 atoms): 15 s on 16 vCPUs (AMD EPYC)."]}